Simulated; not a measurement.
{"material": "Fddd TiSi₂(111) on P6₃/mmc WSe₂(0001)", "family": "metals on semiconductors and insulators", "design": {"substrate": "WSe2", "film": "TiSi2", "fit": 1}, "method": "One abrupt interface between two stoichiometric slabs in vacuum, at 0 K, with the film strained to the substrate. Indices are on the axes of each space group's standard setting. Each crystal was relaxed beforehand in r²SCAN+rVV10 in VASP. The learned potential PET-MAD ranked its faces and endings, and with D3 chose the arrangement, and but for magnetic metals and some other magnets set the film's thinning and inner displacements and each slab's far face, which DFT holds as they are. r²SCAN+rVV10 in our DFT code (PAW, 480 eV, dipole correction) relaxed up to 6 Å on each side of the interface, and the same atoms of each slab alone, for up to three pairs of endings. The values are those of the pair with the highest work of separation less the cost of its two cuts, which is the potential's less what the bare slabs gain in DFT. Band edges are those of the unstrained bulk crystals in HSE06, plus any spin–orbit shift from r²SCAN in VASP, lined up by the atoms' potentials in each slab's middle, and followed to the interface along any field there.", "check_against_measurements": {"summary": "The barriers were compared with published measurements on 249 pairs, whatever face was measured and with a pair's two barriers related by its measured gap, and were 0.45 eV off for electrons and 0.53 for holes (root mean square), with the largest misses on wide gaps. Their differences between two substrates under one metal beat predicting none, though for electrons only narrowly without the gaps of over 5 eV, but those between two metals on one substrate didn't: they were 0.44 eV off against 0.38, though 70% of those measured at 0.2 eV or more had the right sign. The works were compared with those of 62 pairs, mostly from liquid drops on ceramics or glass and then raised by 28% (the median by which the solid metals' calculated surface energies exceed their liquids' measured surface tensions), and were 0.76 J/m² too high on average, most of all on nitrides, SiC and diamond, and their differences were worse than predicting none (1.04 against 0.54 J/m²). The dipole is unchecked. Where two metals' barriers were calculated to differ by 0.65 eV or more, the measured difference was typically a third of that, so a ranking of metals is the calculation's, and may not hold in real contacts. The 25 electron barriers that were calculated at 0.6 eV or less, with 1.5 eV or more for holes, were 0.5 eV too low on average. About a fifth of the library was added after this comparison: most of its magnets, ordered alloys and semimetals, every crystal of over 24 atoms, and those with Pr, Nd or a noble gas. Eleven electron barriers with those metals, seven of them Cr's, were then 0.77 eV off, or 0.43 without Cr on BN, which was 2.2 eV too low. Three more were stopped unfinished.", "properties": {"electron barrier": {"bar": "missed, with an error in a change of substrate of 0.63 eV, against a bar of 0.40 and 1.31 for predicting no change", "least_change_taken_as_resolved": "0.65 eV"}, "hole barrier": {"bar": "missed, with an error in a change of substrate of 0.80 eV, against a bar of 0.40 and 1.71 for predicting no change", "least_change_taken_as_resolved": "0.8 eV"}}, "failed": {"a barrier's change between two metals on one substrate": "an error of 0.44 eV, against a bar of 0.40 and 0.38 for predicting no change", "work of separation": "an error in a change of 1.04 J/m², against a bar of 0.45 and 0.54 for predicting no change"}}, "known_limit": "Against measurements of liquid metals on crystals with a gap, this method's works of separation did worse than predicting no change. They are those of ideal, clean faces, and can be many times the measured ones, above all on diamond, SiC and nitrides.", "warnings": ["Nothing tests how far the two crystals would react in time, or whether this interface could be grown. Other faces, endings or oxygen contents can give very different values."], "substrate": {"formula": "WSe2", "space_group": "P6_3/mmc", "lattice_lengths_A": [3.299, 3.299, 13.083], "face": "(0001)", "cells_in_the_ending": 1, "outer_planes_before_relaxing": "Se, W at 1.7 Å", "on_the_relaxed_bare_face": "each element's outermost atom lies at a depth of 0.0 Å for Se and 1.7 Å for W", "hse06_gap_eV": 1.42, "r2scan_rvv10_gap_without_spin_orbit_coupling_eV": 1.12, "spin_orbit_coupling_included": true, "bare_ionisation_energy_eV": 5.12, "bare_electron_affinity_eV": 3.7}, "film": {"formula": "TiSi2", "space_group": "Fddd", "lattice_lengths_A": [4.777, 8.226, 8.508], "face": "(111)", "cells_in_the_ending": 1, "outer_planes_before_relaxing": "Si, Si at 0.9 Å, Ti at 1.3 Å, Ti at 2.2 Å (the cut goes through a plane of Si₂, and leaves it partly filled, with Si)", "on_the_relaxed_bare_face": "each element's outermost atom lies at a depth of 0.0 Å for Si and 1.0 Å for Ti", "note": "The lattice lengths are the unstrained crystal's, and the bare levels the strained film's.", "bare_work_function_eV": 4.58}, "fit": "3 cells of TiSi₂(111) on 7 of WSe₂(0001), with [01-1] along [1-100], in 66.0 Å² and 156 atoms; the film is strained by +1.6% and −3.7% in the plane and +1.0% along its normal", "values": {"electron_barrier_eV": 0.73, "hole_barrier_eV": 0.69, "work_of_separation_J_per_m2": 0.38, "shortest_distance_across_A": 3.04, "interface_dipole_eV": 0.15}, "standard_errors": {}, "definitions": {"electron_barrier_eV": "The substrate's conduction edge less the Fermi level.", "hole_barrier_eV": "The Fermi level less the substrate's valence edge.", "work_of_separation_J_per_m2": "The energy to part the interface into two relaxed slabs, with the film still strained.", "shortest_distance_across_A": "The shortest distance between an atom of the substrate and one of the film.", "interface_dipole_eV": "How far joining raises the film's levels against the substrate's, from where a common vacuum level puts them."}, "search": ["the learned potential PET-MAD, with D3's dispersion, relaxed 32 placings, and has a work of separation of 0.58 J/m² for this one", "WSe₂ ends, before relaxing and in one cell of its face, in Se, W at 1.7 Å", "TiSi₂ ends, before relaxing and in one cell of its face, in Si, Si at 0.9 Å, Ti at 1.3 Å, Ti at 2.2 Å (the cut goes through a plane of Si₂, and leaves it partly filled, with Si)"], "other_endings": [], "bonding": "shortest distance across 3.04 Å (Si–Se, the film's atom first); contacts within 1.17 times their covalent radii and 0.7 Å of both atoms' shortest: none", "structure": {"cell_A": [[0.0, 5.715, 0.0], [-11.548, -2.857, 0.0], [0.0, 0.0, 53.76]], "symbols": "Se W Se Se W Se Se W Se Se W Se Se W Se Se W Se Se W Se Se W Se Se W Se Se W Se Se W Se Se W Se Se W Se Se W Se Se W Se Se W Se Se W Se Se W Se Se W Se Se W Se Se W Se Se W Se Se W Se Se W Se Se W Se Se W Se Se W Se Se W Se Si Si Ti Ti Si Si Si Si Ti Ti Si Si Si Si Ti Ti Si Si Si Si Ti Ti Si Si Si Si Ti Ti Si Si Si Si Ti Ti Si Si Si Si Ti Ti Si Si Si Si Ti Ti Si Si Si Si Ti Ti Si Si Si Si Ti Ti Si Si Si Si Ti Ti Si Si Si Si Ti Ti Si Si", "substrate_atoms": 84, "positions_from_the_learned_potential_A": [[-8.24, 0.95, 6.99], [-9.89, 1.9, 8.65], [-8.24, 0.95, 10.31], [-9.9, 1.9, 13.63], [-8.25, 0.95, 15.29], [-9.9, 1.9, 16.96], [-8.25, 0.95, 20.17], [-9.9, 1.9, 21.84], [-8.25, 0.95, 23.5], [-9.9, 1.94, 26.81], [-8.25, 1.0, 28.47], [-9.9, 1.94, 30.14], [-4.94, 0.95, 6.99], [-6.59, 1.9, 8.65], [-4.95, 0.95, 10.31], [-6.6, 1.9, 13.63], [-4.95, 0.95, 15.29], [-6.6, 1.9, 16.96], [-4.95, 0.95, 20.17], [-6.6, 1.9, 21.84], [-4.95, 0.95, 23.5], [-6.6, 1.94, 26.81], [-4.95, 0.99, 28.48], [-6.6, 1.93, 30.15], [-6.59, 3.8, 6.99], [-8.24, -0.96, 8.65], [-6.59, 3.8, 10.31], [-8.25, -0.95, 13.63], [-6.6, 3.81, 15.29], [-8.25, -0.95, 16.96], [-6.6, 3.81, 20.17], [-8.25, -0.95, 21.84], [-6.6, 3.81, 23.5], [-8.25, -0.92, 26.81], [-6.6, 3.84, 28.48], [-8.26, -0.92, 30.12], [-1.64, 0.95, 6.99], [-3.3, 1.9, 8.65], [-1.65, 0.95, 10.31], [-3.3, 1.9, 13.63], [-1.65, 0.95, 15.29], [-3.3, 1.9, 16.96], [-1.65, 0.95, 20.17], [-3.3, 1.9, 21.84], [-1.65, 0.95, 23.5], [-3.3, 1.94, 26.81], [-1.65, 0.99, 28.47], [-3.3, 1.92, 30.14], [-3.29, 3.8, 6.99], [-4.95, -0.96, 8.65], [-3.3, 3.8, 10.31], [-4.95, -0.95, 13.63], [-3.3, 3.81, 15.29], [-4.95, -0.95, 16.96], [-3.3, 3.81, 20.17], [-4.95, -0.95, 21.84], [-3.3, 3.81, 23.5], [-4.95, -0.92, 26.82], [-3.31, 3.84, 28.49], [-4.95, -0.91, 30.14], [-9.89, -1.91, 6.99], [-11.54, -0.96, 8.65], [-9.89, -1.91, 10.31], [-0.0, 1.9, 13.63], [-9.9, -1.9, 15.29], [-0.0, 1.9, 16.96], [-9.9, -1.9, 20.17], [-0.0, 1.9, 21.84], [-9.9, -1.9, 23.5], [-0.0, 1.94, 26.8], [-9.91, -1.88, 28.47], [-0.01, 1.94, 30.14], [-11.54, 0.95, 6.99], [-1.65, 4.76, 8.65], [-11.54, 0.95, 10.31], [-1.65, 4.76, 13.63], [-0.0, 3.81, 15.29], [-1.65, 4.76, 16.96], [-0.0, 3.81, 20.17], [-1.65, 4.76, 21.84], [-0.0, 3.81, 23.5], [-1.66, 4.79, 26.81], [-11.55, 0.98, 28.47], [-1.65, 4.8, 30.13], [-11.01, -1.08, 46.77], [-7.3, -0.53, 46.24], [-8.88, 3.37, 45.84], [-9.56, 0.59, 45.07], [-7.21, 1.49, 44.44], [-7.97, -1.3, 43.74], [-9.54, 2.53, 43.41], [-10.29, -0.22, 42.47], [-7.96, 0.65, 42.12], [-8.7, -2.13, 41.25], [-10.24, 1.65, 40.89], [-7.14, 1.68, 39.99], [-8.71, -0.19, 39.66], [-9.46, 2.7, 38.75], [-11.0, 0.77, 38.4], [-7.88, 0.84, 37.52], [-9.41, -1.14, 37.19], [-10.16, 1.82, 36.24], [-7.88, 2.79, 35.93], [-8.63, 0.0, 35.22], [-6.29, 0.88, 34.57], [-10.84, 0.95, 33.79], [-8.55, 1.98, 33.46], [-8.7, -0.31, 32.88], [-7.16, 1.78, 46.77], [-3.45, 2.33, 46.24], [-5.03, 0.51, 45.84], [-5.71, 3.45, 45.07], [-3.36, 4.34, 44.44], [-4.13, 1.56, 43.74], [-5.69, -0.32, 43.41], [-6.44, 2.64, 42.47], [-4.11, 3.51, 42.12], [-4.85, 0.73, 41.25], [-6.39, -1.21, 40.89], [-3.29, 4.54, 39.99], [-4.86, 2.67, 39.66], [-5.61, -0.16, 38.75], [-7.15, 3.62, 38.4], [-4.03, 3.69, 37.52], [-5.56, 1.71, 37.18], [-6.3, -1.04, 36.24], [-4.02, -0.07, 35.9], [-4.78, 2.85, 35.22], [-2.44, 3.74, 34.55], [-6.98, 3.81, 33.83], [-4.72, -0.86, 33.4], [-4.88, 2.55, 32.9], [-3.31, 4.63, 46.77], [-11.15, 2.33, 46.24], [-1.18, 3.37, 45.84], [-1.86, 0.59, 45.07], [-11.06, -1.37, 44.44], [-0.28, 4.42, 43.74], [-1.84, 2.53, 43.41], [-2.59, -0.22, 42.47], [-0.27, 0.65, 42.12], [-1.0, 3.59, 41.25], [-2.54, 1.65, 40.89], [-10.99, -1.18, 39.99], [-1.01, -0.19, 39.66], [-1.76, 2.7, 38.75], [-3.3, 0.77, 38.4], [-0.19, 0.83, 37.52], [-1.71, 4.57, 37.17], [-2.45, 1.81, 36.23], [-0.17, 2.79, 35.91], [-0.92, -0.01, 35.18], [-10.13, -1.96, 34.57], [-3.13, 0.95, 33.79], [-0.85, 1.94, 33.43], [-1.06, 5.36, 32.81]], "relaxed_positions_A": [[-8.24, 0.95, 6.99], [-9.89, 1.9, 8.65], [-8.24, 0.95, 10.31], [-9.9, 1.9, 13.63], [-8.25, 0.95, 15.29], [-9.9, 1.9, 16.96], [-8.25, 0.95, 20.17], [-9.9, 1.9, 21.84], [-8.25, 0.95, 23.5], [-9.9, 1.91, 26.69], [-8.25, 0.97, 28.36], [-9.9, 1.92, 30.03], [-4.94, 0.95, 6.99], [-6.59, 1.9, 8.65], [-4.95, 0.95, 10.31], [-6.6, 1.9, 13.63], [-4.95, 0.95, 15.29], [-6.6, 1.9, 16.96], [-4.95, 0.95, 20.17], [-6.6, 1.9, 21.84], [-4.95, 0.95, 23.5], [-6.6, 1.92, 26.7], [-4.95, 0.96, 28.36], [-6.6, 1.91, 30.04], [-6.59, 3.8, 6.99], [-8.24, -0.96, 8.65], [-6.59, 3.8, 10.31], [-8.25, -0.95, 13.63], [-6.6, 3.81, 15.29], [-8.25, -0.95, 16.96], [-6.6, 3.81, 20.17], [-8.25, -0.95, 21.84], [-6.6, 3.81, 23.5], [-8.25, -0.94, 26.7], [-6.59, 3.82, 28.36], [-8.26, -0.94, 30.01], [-1.64, 0.95, 6.99], [-3.3, 1.9, 8.65], [-1.65, 0.95, 10.31], [-3.3, 1.9, 13.63], [-1.65, 0.95, 15.29], [-3.3, 1.9, 16.96], [-1.65, 0.95, 20.17], [-3.3, 1.9, 21.84], [-1.65, 0.95, 23.5], [-3.3, 1.91, 26.69], [-1.65, 0.97, 28.36], [-3.3, 1.91, 30.03], [-3.29, 3.8, 6.99], [-4.95, -0.96, 8.65], [-3.3, 3.8, 10.31], [-4.95, -0.95, 13.63], [-3.3, 3.81, 15.29], [-4.95, -0.95, 16.96], [-3.3, 3.81, 20.17], [-4.95, -0.95, 21.84], [-3.3, 3.81, 23.5], [-4.95, -0.94, 26.7], [-3.31, 3.81, 28.36], [-4.95, -0.94, 30.03], [-9.89, -1.91, 6.99], [-11.54, -0.96, 8.65], [-9.89, -1.91, 10.31], [0.0, 1.9, 13.63], [-9.9, -1.9, 15.29], [0.0, 1.9, 16.96], [-9.9, -1.9, 20.17], [0.0, 1.9, 21.84], [-9.9, -1.9, 23.5], [-0.0, 1.92, 26.69], [-9.91, -1.9, 28.36], [-0.0, 1.92, 30.03], [-11.54, 0.95, 6.99], [-1.65, 4.76, 8.65], [-11.54, 0.95, 10.31], [-1.65, 4.76, 13.63], [0.0, 3.81, 15.29], [-1.65, 4.76, 16.96], [0.0, 3.81, 20.17], [-1.65, 4.76, 21.84], [0.0, 3.81, 23.5], [-1.65, 4.77, 26.7], [-11.54, 0.96, 28.36], [-1.65, 4.77, 30.02], [-11.01, -1.06, 46.91], [-7.3, -0.51, 46.38], [-8.88, 3.39, 45.98], [-9.56, 0.61, 45.21], [-7.22, 1.5, 44.58], [-7.98, -1.28, 43.88], [-9.54, 2.55, 43.55], [-10.3, -0.2, 42.61], [-7.97, 0.67, 42.26], [-8.7, -2.11, 41.39], [-10.24, 1.67, 41.03], [-7.14, 1.7, 40.13], [-8.71, -0.17, 39.8], [-9.47, 2.72, 38.89], [-11.01, 0.78, 38.54], [-7.9, 0.85, 37.64], [-9.43, -1.12, 37.31], [-10.15, 1.82, 36.36], [-7.88, 2.79, 36.03], [-8.6, -0.02, 35.31], [-6.3, 0.9, 34.68], [-10.83, 0.96, 33.9], [-8.55, 1.99, 33.56], [-8.69, -0.3, 32.96], [-7.16, 1.79, 46.91], [-3.45, 2.35, 46.38], [-5.03, 0.53, 45.98], [-5.71, 3.47, 45.21], [-3.37, 4.36, 44.58], [-4.13, 1.58, 43.88], [-5.69, -0.31, 43.55], [-6.45, 2.66, 42.61], [-4.12, 3.53, 42.26], [-4.85, 0.75, 41.39], [-6.39, -1.19, 41.03], [-3.29, 4.56, 40.13], [-4.86, 2.68, 39.8], [-5.62, -0.14, 38.89], [-7.16, 3.64, 38.54], [-4.05, 3.71, 37.64], [-5.57, 1.74, 37.31], [-6.29, -1.03, 36.37], [-4.03, -0.07, 36.01], [-4.76, 2.84, 35.3], [-2.45, 3.77, 34.67], [-6.99, 3.83, 33.93], [-4.71, -0.86, 33.54], [-4.88, 2.56, 32.97], [-3.31, 4.65, 46.91], [-11.15, 2.35, 46.38], [-1.18, 3.39, 45.98], [-1.86, 0.61, 45.21], [-11.06, -1.35, 44.58], [-0.28, 4.43, 43.88], [-1.84, 2.55, 43.55], [-2.6, -0.2, 42.61], [-0.27, 0.67, 42.26], [-1.01, 3.6, 41.39], [-2.54, 1.67, 41.03], [-10.99, -1.16, 40.13], [-1.01, -0.17, 39.8], [-1.77, 2.72, 38.89], [-3.31, 0.78, 38.54], [-0.2, 0.85, 37.63], [-1.73, 4.6, 37.3], [-2.45, 1.82, 36.36], [-0.18, 2.79, 36.02], [-0.91, -0.01, 35.28], [-10.14, -1.95, 34.67], [-3.13, 0.96, 33.89], [-0.86, 1.98, 33.54], [-1.01, 5.39, 32.92]], "largest_force_eV_per_A": 0.019}, "run_times": ["structure search with the learned potential PET-MAD and D3 (156 atoms): 190 s on 16 vCPUs (AMD EPYC).", "r²SCAN+rVV10 potentials and edges of a bulk crystal in our DFT code (6 atoms): 6 s on 16 vCPUs (AMD EPYC).", "HSE06 band edges of a bulk crystal in our DFT code (6 atoms): 15 s on 16 vCPUs (AMD EPYC).", "r²SCAN+rVV10 relaxation of a slab in our DFT code, 3 runs (72 to 156 atoms): 84 to 1,611 s each on 16 vCPUs (AMD EPYC, Intel Xeon).", "r²SCAN+rVV10 single point of a slab in our DFT code (156 atoms): 404 s on 60 vCPUs (Intel Xeon).", "r²SCAN+rVV10 single point of a slab in our DFT code, 2 runs (72 to 84 atoms): 78 to 281 s each on 16 vCPUs (Intel Xeon)."]}